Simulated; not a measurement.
{"film": "amorphous InGaZnO₄", "defect": "two H in an oxygen vacancy", "series": "Pairs of H in oxygen vacancies in amorphous InGaZnO₄, from site to site", "method": "Plane-wave PAW DFT in our DFT code, at the one k-point (¼, ¼, ¼) and at the film's own fixed lattice. r²SCAN found the structures, with the middle of a smooth cutoff at 330 eV in the searches and then at 540 eV. HSE06, DD-PBE0 and HISS are single points at those structures, at 510 eV. DD-PBE0 has 1/ε∞ = 0.276 of exact exchange, by the film's calculated ε∞, and HISS is a double range-separated hybrid. An even number of electrons was relaxed without spin, and then tested for a lower magnetic state in r²SCAN, but in the hybrids only at saddles with a narrow gap. \"HSE06, relaxed\" is no single point, but has each structure converged again in HSE06. At each charge DFT relaxed starting structures about the site, and for a full shell that stayed there a learned potential proposed more. The lowest form at the site was taken, which needn't be the lowest in the cell. Where hops were searched, it then settled, step by step, into any lower minimum that it reaches with its electrons kept, either over less than 0.2 eV or, if that minimum is no hop away, by a way no higher than its lowest hop. Values are for the settled form unless they say otherwise. At charge 0 only forms with both H on metals were searched, and others may lie lower. At +2, which was searched less widely, the pair is H₂, or one H on metal with a hydroxyl near it. A hop moves an O or H by over 1.5 Å to another site, or changes what an H is bonded to. It keeps any trapped electrons at every minimum and saddle on its way, and in r²SCAN has a barrier back of at least 0.15 eV. Its barrier is r²SCAN's highest saddle over the start, with no zero-point energy or correction for images. Where it has several, those within 0.1 eV of that one were tested too, and some lower ones, as where its prefactor is large. Its rate adds the waiting time over any of them that lengthens the wait by a quarter or more in some method. An untested one may still be the slowest. A rate is along that one way, and counts no time in any minimum but the start. A hop's end may fall further. A single hop may be undone, so these aren't the activation energies of diffusion. Climbing-image nudged elastic bands (NEBs) ran towards the likeliest neighbouring minima. A saddle was sought at each hump, and any that converged was relaxed down both sides, until saddles, or NEBs with no hump, joined the two ends, or a few rounds had run. The lowest hops found are given, with each sort of end in turn. Rates are from harmonic transition-state theory with quantum modes and no thermal expansion, times Skodje and Truhlar's tunnelling factor for a parabolic barrier. A prefactor is one saddle's rate divided by exp(−barrier/kT), so it includes the zero-point energy, which the barrier leaves out. Every method's rate has r²SCAN's prefactor, in which any other mode within 15 cm⁻¹ of zero counts as 15. The modes are the whole cell's, at the lower cutoff. Structures and charges are r²SCAN's. In, Ga and Zn count as bonded to O within 2.65, 2.35 and 2.5 Å, and to H within 2.45, 2.2 and 2.25. A bond to O is broken or made if it passes that by 0.15 Å on both sides. Coordinates are in Å from the O, the vacant site, the H or the middle of two H.", "film's_making": "The film is modelled by 8 cubic, periodic and stoichiometric cells of 168 atoms, with no surface and no hydrogen of their own. A learned potential cooled each from a melt, at 10 K/ps from 1,900 to 700 K, at no pressure. r²SCAN relaxed the cells to zero pressure, though a cube keeps a shear stress of about 1 GPa, and aged them: it put a vacancy (neutral, and +2) or a proton at each O, or a hydride beside each metal atom, relaxed, undid that and relaxed again, and kept any form that was over 0.04 eV lower with no O–O or metal–metal bond. A wider search can still find lower ones. A sputtered or ALD film isn't made so, and its structure may differ.", "known_errors": "At 34 sites r²SCAN's search was repeated with twice the effort and another seed. Of their 50 lowest barriers, 37 stayed within 0.05 eV. The rest moved by a median of 24%, and three several-fold, mostly as the defect began in another form. At the full cutoff and with opposite finite differences, 12 hops' r²SCAN prefactors moved by 0.08 of a decade (root mean square; 20%), but the harmonic approximation itself wasn't tested. Converged again in cells eight times as large, in r²SCAN at the lower cutoff, 61 barriers moved by 0.10 eV (root mean square; 12% of their mean), and most where the defect rearranges the film widely. Nine more had saddles whose filled level lay over r²SCAN's conduction edge or within 0.3 eV of it, and at least four of those ionised. Even with their electrons kept at the defect, the nine fell by 25% on average (17% in HSE06 at those structures), and two by over 75%. At the same structures, 31 r²SCAN barriers differed in VASP by 0.05 eV (root mean square; 6%). Against the RPA at the same structures, 36 barriers of defects with H were on average 12% lower in r²SCAN, and 7 to 8% in HSE06 and DD-PBE0, while HISS's scattered by 12%. For 24 of bare vacancies, the root mean square difference was 5% in HSE06 and DD-PBE0, 10% in r²SCAN and 14% in HISS.", "lab_check": "We found no measured barrier or rate that is known to be this defect's, so these values are unchecked. Models of films' anneals and transistors' drift that were built on like calculations have missed their tests against measurements.", "cell": {"atoms": "In24 Ga24 Zn24 O96", "side_Å": 12.96, "film's_density_g/cm³": 5.84}, "site": "cell 4, site 162 (InGaZn), an O that was chosen at random, apart from its cell's others", "charges": [{"charge": "0", "start": {"vacant_O_site_in_the_perfect_film": {"its_metals_(and_how_many_O_each_has)": "Ga at 1.86 Å (4 O), Zn at 1.97 Å (5 O), In at 2.21 Å (6 O)", "Bader_charge_e": -1.32, "electron's_potential_energy_over_the_mean_at_O_eV": 0.04}, "hydrogen_is": "two H on metals", "hydrogen": [{"nearest_O_Å": 2.443, "its_metals": "In at 1.78 Å (4 O), In at 2.17 Å (5 O)", "other_H_Å": 4.093, "Bader_charge_e": -0.42}, {"nearest_O_Å": 2.605, "its_metals": "Ga at 1.59 Å (3 O), Zn at 2.18 Å (4 O)", "other_H_Å": 4.093, "Bader_charge_e": -0.45}]}, "search": "91 relaxations at neighbouring places, 52 NEBs and 59 saddles", "ionising": "It can give electrons to the conduction band, as it becomes one H on metal and a hydroxyl. In r²SCAN the lowest such way found has its top 2.53 eV over the start. That is only an upper bound, and has no rate, since the band lies well over its true edge at this k-point.", "hops": [{"hop": "from two H on metals to one H on metal and a hydroxyl", "saddles_on_the_way": 1, "H_moves_Å": [2.11, 0.23], "film's_change": {"furthest_move": "O by 1.71 Å", "move_over_0.5_Å": "4 O and 1 Zn", "bonds_broken": "2 In–O, 1 Ga–O and 1 Zn–O", "bonds_made": "1 In–O and 2 Ga–O"}, "saddle": {"its_unstable_mode_moves_most": "H", "hydrogen": [{"nearest_O_Å": 1.371, "next_O_Å": 2.72, "between_those_O_Å": 3.09, "nearest_O's_metals": "Ga at 1.84 Å (4 O), Ga at 1.84 Å (4 O)", "its_metals": "In at 1.88 Å (4 O)", "other_H_Å": 3.477, "Bader_charge_e": 0.08}, {"nearest_O_Å": 2.649, "its_metals": "Ga at 1.58 Å (3 O), Zn at 2.19 Å (4 O)", "other_H_Å": 3.477, "Bader_charge_e": -0.45}], "atoms_within_3.5_Å_of_the_moving_H_xyz": "H 0.00 0.00 0.00; O -0.79 0.03 -1.12; In 0.30 -0.93 1.61; Ga -0.68 -1.78 -1.41; Ga -2.22 1.03 -0.52; O 0.54 -2.65 -0.33; In 2.33 1.73 0.08; O 0.63 2.75 0.75; Zn -0.61 2.08 2.05; O -2.43 1.48 1.28; O 3.05 -0.16 -0.61; O 1.66 1.83 -1.91; O -0.76 0.38 3.01; H -3.07 -1.47 0.71", "imaginary_wavenumber_cm⁻¹": 1047}, "end": {"hydrogen_is": "one H on metal and a hydroxyl", "hydrogen": [{"nearest_O_Å": 0.986, "next_O_Å": 1.83, "between_those_O_Å": 2.78, "nearest_O's_metals": "In at 2.23 Å (6 O), In at 2.25 Å (5 O), In at 2.28 Å (6 O)", "other_H_Å": 4.814, "Bader_charge_e": 0.61}, {"nearest_O_Å": 2.642, "its_metals": "Ga at 1.58 Å (3 O)", "other_H_Å": 4.814, "Bader_charge_e": -0.44}], "trapped_electrons": {"of_the_highest_filled_level": "In with 4 O has 24% (and gains 0.74 e), Zn with 3 O has 14% (and gains 0.30 e)", "closest_of_those_metals": "In–Zn at 2.57 Å, against 2.99 in the perfect film"}}, "end_over_the_start_eV": {"r²SCAN": -0.58, "HSE06": -0.59, "DD-PBE0": -0.54, "HISS": -0.34, "HSE06, relaxed": -0.6}, "barrier_eV": {"r²SCAN": 1.14, "HSE06": 1.19, "DD-PBE0": 1.24, "HISS": 1.47, "HSE06, relaxed": 1.19}, "barrier's_range_across_methods": {"eV": 0.33, "percent_of_their_mean": 27}, "zero-point_change_eV": -0.09, "rates": {"100 °C": {"prefactor_THz": 660.0, "log10_of_the_rate_per_second": {"r²SCAN": -0.5, "HSE06": -1.3, "DD-PBE0": -1.9, "HISS": -5.0, "HSE06, relaxed": -1.3}, "range_in_decades": 4.5, "H's_rate_over_D's": 2.7}, "250 °C": {"prefactor_THz": 270.0, "log10_of_the_rate_per_second": {"r²SCAN": 3.5, "HSE06": 3.0, "DD-PBE0": 2.5, "HISS": 0.3, "HSE06, relaxed": 2.9}, "range_in_decades": 3.2, "H's_rate_over_D's": 1.9}, "400 °C": {"prefactor_THz": 190.0, "log10_of_the_rate_per_second": {"r²SCAN": 5.8, "HSE06": 5.4, "DD-PBE0": 5.0, "HISS": 3.3, "HSE06, relaxed": 5.3}, "range_in_decades": 2.5, "H's_rate_over_D's": 1.7}}}, {"hop": "from two H on metals to H₂", "saddles_on_the_way": 4, "H_moves_Å": [0.3, 4.14], "film's_change": {"furthest_move": "Zn by 0.85 Å", "move_over_0.5_Å": "1 Zn, 1 In and 1 O", "bonds_broken": "2 Zn–O", "bonds_made": "2 Zn–O"}, "saddle": {"its_unstable_mode_moves_most": "H", "hydrogen": [{"nearest_O_Å": 2.186, "its_metals": "Ga at 2.15 Å (4 O), In at 2.35 Å (5 O)", "other_H_Å": 0.754, "Bader_charge_e": 0.05}, {"nearest_O_Å": 2.284, "its_metals": "Ga at 2.12 Å (4 O), In at 2.32 Å (5 O)", "other_H_Å": 0.754, "Bader_charge_e": -0.09}], "atoms_within_3.5_Å_of_the_moving_H_xyz": "H 0.00 0.00 0.00; H 0.61 0.33 -0.29; Ga -1.00 1.35 -1.28; O -1.23 1.83 0.58; O 0.52 0.40 2.20; In 1.56 -1.22 1.20; O 0.06 0.34 -2.45; O 1.98 -1.30 -0.80; Ga 0.60 -1.38 -2.05; Zn 0.59 2.24 1.43; In -1.69 0.39 2.18; O 1.58 2.39 -0.21; O 0.02 -2.52 1.74; Zn -1.57 -2.60 0.50; Ga -2.79 -1.03 -0.92; O -2.60 0.60 -1.76; O -0.36 -2.86 -1.48", "imaginary_wavenumber_cm⁻¹": 196}, "end": {"hydrogen_is": "H₂", "hydrogen": [{"nearest_O_Å": 2.118, "its_metals": "In at 2.33 Å (5 O)", "other_H_Å": 0.754, "Bader_charge_e": -0.07}, {"nearest_O_Å": 1.976, "its_metals": "In at 2.39 Å (4 O), In at 2.43 Å (5 O)", "other_H_Å": 0.754, "Bader_charge_e": 0.05}], "trapped_electrons": {"of_the_highest_filled_level": "Ga with 3 O has 23% (and gains 0.73 e), Zn with 4 O has 16% (and gains 0.33 e)", "closest_of_those_metals": "Ga–Zn at 2.45 Å, against 2.92 in the perfect film"}}, "end_over_the_start_eV": {"r²SCAN": 1.02, "HSE06": 1.04, "DD-PBE0": 1.08, "HISS": 1.21, "HSE06, relaxed": 1.03}, "barrier_eV": {"r²SCAN": 1.49, "HSE06": 1.53, "DD-PBE0": 1.58, "HISS": 1.8, "HSE06, relaxed": 1.53}, "barrier's_range_across_methods": {"eV": 0.31, "percent_of_their_mean": 19}, "zero-point_change_eV": 0.08, "other_saddles_that_slow_it": [{"over_r²SCAN's_highest_eV": {"r²SCAN": -0.04, "HSE06": 0.02, "DD-PBE0": 0.03, "HISS": 0.07}, "imaginary_wavenumber_cm⁻¹": 297, "zero-point_change_eV": -0.02, "prefactor_THz": {"100 °C": 0.82, "250 °C": 0.65, "400 °C": 0.59}}], "rates": {"100 °C": {"prefactor_THz": 0.084, "log10_of_the_rate_per_second": {"r²SCAN": -9.2, "HSE06": -9.8, "DD-PBE0": -10.6, "HISS": -13.7, "HSE06, relaxed": -9.8}, "range_in_decades": 4.4, "H's_rate_over_D's": 0.6}, "250 °C": {"prefactor_THz": 0.18, "log10_of_the_rate_per_second": {"r²SCAN": -3.2, "HSE06": -3.7, "DD-PBE0": -4.2, "HISS": -6.4, "HSE06, relaxed": -3.7}, "range_in_decades": 3.3, "H's_rate_over_D's": 0.7}, "400 °C": {"prefactor_THz": 0.29, "log10_of_the_rate_per_second": {"r²SCAN": 0.2, "HSE06": -0.2, "DD-PBE0": -0.7, "HISS": -2.4, "HSE06, relaxed": -0.2}, "range_in_decades": 2.6, "H's_rate_over_D's": 0.9}}, "notes": ["Its rates, and H's over D's (in r²SCAN), count the other saddle given too, while the barrier and the prefactor beside them are those of r²SCAN's highest alone. A height over it is from single points at both saddles, as the search left them, with spin tested only at a narrow gap. Relaxed HSE06 takes HSE06's."]}, {"hop": "H moves among the metals", "saddles_on_the_way": 2, "H_moves_Å": [2.33, 4.46], "film's_change": {"furthest_move": "Ga by 2.35 Å", "move_over_0.5_Å": "1 Ga, 4 O and 1 Zn", "bonds_broken": "1 Ga–O and 2 Zn–O", "bonds_made": "1 Ga–O and 2 Zn–O"}, "saddle": {"its_unstable_mode_moves_most": "H", "hydrogen": [{"nearest_O_Å": 2.439, "its_metals": "Ga at 1.80 Å (4 O), In at 2.06 Å (4 O)", "other_H_Å": 2.619, "Bader_charge_e": -0.52}, {"nearest_O_Å": 2.201, "its_metals": "Ga at 1.60 Å (3 O), Ga at 1.77 Å (4 O)", "other_H_Å": 2.619, "Bader_charge_e": -0.45}], "atoms_within_3.5_Å_of_the_moving_H_xyz": "H 0.00 0.00 0.00; Ga -1.53 0.23 0.43; Ga 1.74 -0.18 0.32; O 0.85 -1.77 0.99; O -1.12 2.01 0.51; O 1.74 1.67 -0.06; O -2.01 -1.32 -0.47; H 1.00 1.01 2.20; O 2.30 -0.80 -1.33; Ga 0.56 2.45 1.20; In -0.87 -3.01 0.02; Zn 1.66 1.86 -1.99; Zn 1.19 -1.66 -2.63; O -3.01 0.20 1.63", "imaginary_wavenumber_cm⁻¹": 75}, "end": {"hydrogen_is": "two H on metals", "hydrogen": [{"nearest_O_Å": 2.436, "its_metals": "Ga at 1.72 Å (4 O), In at 2.06 Å (4 O)", "other_H_Å": 4.479, "Bader_charge_e": -0.5}, {"nearest_O_Å": 2.405, "its_metals": "Ga at 1.54 Å (3 O), Zn at 2.25 Å (4 O)", "other_H_Å": 4.479, "Bader_charge_e": -0.38}]}, "end_over_the_start_eV": {"r²SCAN": 0.48, "HSE06": 0.54, "DD-PBE0": 0.6, "HISS": 0.8, "HSE06, relaxed": 0.53}, "barrier_eV": {"r²SCAN": 1.72, "HSE06": 1.73, "DD-PBE0": 1.76, "HISS": 1.93, "HSE06, relaxed": 1.71}, "barrier's_range_across_methods": {"eV": 0.22, "percent_of_their_mean": 12}, "zero-point_change_eV": -0.01, "rates": {"100 °C": {"prefactor_THz": 15.0, "log10_of_the_rate_per_second": {"r²SCAN": -10.1, "HSE06": -10.2, "DD-PBE0": -10.6, "HISS": -12.9, "HSE06, relaxed": -10.0}, "range_in_decades": 3.0, "H's_rate_over_D's": 1.0}, "250 °C": {"prefactor_THz": 15.0, "log10_of_the_rate_per_second": {"r²SCAN": -3.4, "HSE06": -3.5, "DD-PBE0": -3.8, "HISS": -5.4, "HSE06, relaxed": -3.3}, "range_in_decades": 2.1, "H's_rate_over_D's": 1.0}, "400 °C": {"prefactor_THz": 15.0, "log10_of_the_rate_per_second": {"r²SCAN": 0.3, "HSE06": 0.2, "DD-PBE0": 0.0, "HISS": -1.3, "HSE06, relaxed": 0.3}, "range_in_decades": 1.6, "H's_rate_over_D's": 1.0}}}], "notes": ["It also shifts to and from a neighbouring place, over less than 0.2 eV and with too low a barrier back to count as a hop."]}], "note_on_the_runs": "A run of rough relaxations has up to four, with the time of all and the steps of the longest.", "run_times": ["rough r²SCAN relaxations of a search, in our DFT code, 24 runs (169 atoms): 298 to 897 s each on 8 vCPUs (AMD EPYC).", "rough r²SCAN bands, with their saddles and descents, in our DFT code, 52 runs (169 atoms): 118 to 3,481 s each on 8 vCPUs (AMD EPYC, Intel Xeon).", "r²SCAN saddle search and single point, in our DFT code, 4 runs (169 atoms): 276 to 516 s each on 8 vCPUs (AMD EPYC).", "single points in HSE06, DD-PBE0, HISS, with the search for lower states, in our DFT code, 6 runs (169 atoms): 40 to 58 s each on one H200.", "HSE06 saddle search and single point, in our DFT code, 3 runs (169 atoms): 28 to 34 s each on one H200.", "r²SCAN relaxation and single point, in our DFT code, 3 runs (169 atoms): 251 to 321 s each on 8 vCPUs (AMD EPYC).", "HSE06 relaxation and single point, in our DFT code, 3 runs (169 atoms): 22 to 23 s each on one H200.", "the whole cell's rough r²SCAN force constants, by finite differences, in our DFT code, 4 runs (169 atoms): 181 to 204 s each on one H200.", "the whole cell's rough r²SCAN force constants, by finite differences, in our DFT code (169 atoms): 206 s on one H100.", "single points in r²SCAN, HSE06, DD-PBE0, HISS, with the search for lower states, in our DFT code, 3 runs (169 atoms): 49 to 120 s each on one H100."]}